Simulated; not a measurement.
{"formula": "LiAsO2", "space_group": "P2_1/c", "property": "effective masses", "method": {"name": "r²SCAN+rVV10 without spin–orbit coupling or phonons, as the bare bands' conductivity masses, averaged over each edge's carriers at 300 K", "program": "The DFT code and BoltzTraP2 26.3.1", "known_error": "In our tests against HSE06 with spin–orbit coupling, r²SCAN's mean masses were 8% off for the electrons of 12 semiconductors and 13% off for the holes of nine, which were mostly too light."}, "notes": ["A carrier's mass is the harmonic mean over directions.", "The distance to the next band is the least at one k-point, among the states within 0.1 eV of the edge.", "Values are capped at 50 mₑ. A heavier mass is only rough, and the interpolation's noise can make it far too light.", "Coordinates of k are in the reciprocal axes of the conventional cell.", "The remaining notes are on the crystal's structure and ground state.", "The gap in r²SCAN+rVV10 is typically 20 to 30% too narrow, by our tests."], "values": {"electron_mass_mₑ": 2.1, "electron_masses_by_direction_mₑ": {"at 2° from [10−1]": 1.2, "at 11° from [101]": 1.8, "along b": "over 50"}, "electron_mass_within_layers_mₑ": 1.4, "electron_density_of_states_mass_mₑ": 4.8, "effective_density_of_conduction_states_at_300_K_per_cm3": 2.7e+20, "conduction_bottom_at": "near k = (0.4, 0, 0.44)", "distance_to_the_next_conduction_band_eV": 0.0, "hole_mass_mₑ": 2.6, "hole_masses_by_direction_mₑ": {"along b": 1.1, "at 16° from [101]": 5.7, "at 8° from [10−1]": 17}, "hole_mass_within_layers_mₑ": 8.5, "hole_density_of_states_mass_mₑ": 6.5, "effective_density_of_valence_states_at_300_K_per_cm3": 4.1e+20, "valence_top_at": "Γ", "distance_to_the_next_valence_band_eV": 0.01}, "structure": {"cell": {"a": 4.697, "b": 16.48, "c": 5.434, "beta": 89.84}, "sites": [["Li", "4e", 0.2568, 0.2082, 0.3513], ["Li", "4e", 0.2439, 0.7076, 0.4811], ["As", "4e", 0.2276, 0.5977, 1.0128], ["As", "4e", 0.2709, 0.0969, 0.8836], ["O", "4e", 0.1019, 0.6166, 0.6974], ["O", "4e", 0.1563, 0.6907, 0.1377], ["O", "4e", 0.3432, 0.1901, 0.008], ["O", "4e", 0.3989, 0.1168, 0.5675]], "relaxed_in": "r²SCAN+rVV10", "starting_structure": "a guess, made by putting other elements into another crystal's structure, and relaxing or resizing it with learned potentials"}, "ground_state": {"method": "r²SCAN+rVV10", "program": "dft", "energy_above_hull_meV_per_atom": 3, "magnetic_order": "none"}, "notes_on_the_results": {"notes": ["Electrons, whose edge lies at a point near k = (0.4, 0, 0.44): 1.17 mₑ at 2° from [10−1], 1.78 at 11° from [101] and 61 along b, with a harmonic mean of 2.09. Within the layers the mass runs from 1.17 mₑ at 2° from [10−1] to 1.78 at 11° from [101], with a harmonic mean of 1.41. Their density-of-states mass, with all bands and valleys, is 4.84 mₑ. At the edge's own wavevector, the next band lies 0.01 eV higher. Among the states within 0.1 eV of the edge, that vertical distance falls to zero."]}, "run_times": {"this_property": ["r²SCAN+rVV10 single point with band energies, 7 runs (32 atoms, 24 k-points): from 24 s (bands at 2 k-points) to 77 s (bands at 259 k-points) on 16 vCPUs (Intel Xeon), summing to 6.3 min.", "BoltzTraP2, band interpolation and Boltzmann transport (32 atoms, 12 bands, 809 irreducible k-points): 20 s on 4 vCPUs (AMD EPYC).", "Together these used 1.7 vCPU-hours."]}}